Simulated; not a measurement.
{"material": "I4/mcm CuAl₂(110) on Cmme Pb₂OClF(010)", "family": "metals on semiconductors and insulators", "design": {"substrate": "Pb2OClF", "film": "CuAl2", "fit": 1}, "method": "One abrupt interface between two stoichiometric slabs in vacuum, at 0 K, with the film strained to the substrate. Indices are on the axes of each space group's standard setting. Each crystal was relaxed beforehand in r²SCAN+rVV10 in VASP. The learned potential PET-MAD ranked its faces and endings, and with D3 chose the arrangement, and but for magnetic metals and some other magnets set the film's thinning and inner displacements and each slab's far face, which DFT holds as they are. r²SCAN+rVV10 in our DFT code (PAW, 480 eV, dipole correction) relaxed up to 6 Å on each side of the interface, and the same atoms of each slab alone, for up to three pairs of endings. The values are those of the pair with the highest work of separation less the cost of its two cuts, which is the potential's less what the bare slabs gain in DFT. Band edges are those of the unstrained bulk crystals in HSE06, plus any spin–orbit shift from r²SCAN in VASP, lined up by the atoms' potentials in each slab's middle, and followed to the interface along any field there.", "check_against_measurements": {"summary": "The barriers were compared with published measurements on 249 pairs, whatever face was measured and with a pair's two barriers related by its measured gap, and were 0.45 eV off for electrons and 0.53 for holes (root mean square), with the largest misses on wide gaps. Their differences between two substrates under one metal beat predicting none, though for electrons only narrowly without the gaps of over 5 eV, but those between two metals on one substrate didn't: they were 0.44 eV off against 0.38, though 70% of those measured at 0.2 eV or more had the right sign. The works were compared with those of 62 pairs, mostly from liquid drops on ceramics or glass and then raised by 28% (the median by which the solid metals' calculated surface energies exceed their liquids' measured surface tensions), and were 0.76 J/m² too high on average, most of all on nitrides, SiC and diamond, and their differences were worse than predicting none (1.04 against 0.54 J/m²). The dipole is unchecked. Where two metals' barriers were calculated to differ by 0.65 eV or more, the measured difference was typically a third of that, so a ranking of metals is the calculation's, and may not hold in real contacts. The 25 electron barriers that were calculated at 0.6 eV or less, with 1.5 eV or more for holes, were 0.5 eV too low on average. About a fifth of the library was added after this comparison: most of its magnets, ordered alloys and semimetals, every crystal of over 24 atoms, and those with Pr, Nd or a noble gas. Eleven electron barriers with those metals, seven of them Cr's, were then 0.77 eV off, or 0.43 without Cr on BN, which was 2.2 eV too low. Three more were stopped unfinished.", "properties": {"electron barrier": {"bar": "missed, with an error in a change of substrate of 0.63 eV, against a bar of 0.40 and 1.31 for predicting no change", "least_change_taken_as_resolved": "0.65 eV"}, "hole barrier": {"bar": "missed, with an error in a change of substrate of 0.80 eV, against a bar of 0.40 and 1.71 for predicting no change", "least_change_taken_as_resolved": "0.8 eV"}}, "failed": {"a barrier's change between two metals on one substrate": "an error of 0.44 eV, against a bar of 0.40 and 0.38 for predicting no change", "work of separation": "an error in a change of 1.04 J/m², against a bar of 0.45 and 0.54 for predicting no change"}}, "known_limit": "Against measurements of liquid metals on crystals with a gap, this method's works of separation did worse than predicting no change. They are those of ideal, clean faces, and can be many times the measured ones, above all on diamond, SiC and nitrides. Our DFT code often warns that a k-mesh, which is shifted off Γ, lacks the crystal's symmetry. For 107 bulk crystals with that warning, the HSE06 gaps were within 0.1 eV of VASP's. Its effect on the slabs is untested.", "warnings": ["Nothing tests how far the two crystals would react in time, or whether this interface could be grown. Other faces, endings or oxygen contents can give very different values."], "caution": "Some of these results are doubtful; see the notes after them.", "substrate": {"formula": "Pb2OClF", "space_group": "Cmme", "lattice_lengths_A": [5.727, 12.467, 5.735], "face": "(010)", "cells_in_the_ending": 1, "outer_planes_before_relaxing": "Cl, Pb₂ at 1.8 Å (the cut goes through a plane of Cl₂, and leaves it partly filled, with Cl)", "on_the_relaxed_bare_face": "each element's outermost atom lies at a depth of 0.0 Å for Cl, 1.4 Å for Pb, 2.7 Å for O and 2.7 Å for F", "hse06_gap_eV": 3.34, "r2scan_rvv10_gap_without_spin_orbit_coupling_eV": 2.87, "spin_orbit_coupling_included": true, "bare_ionisation_energy_eV": 7.21, "bare_electron_affinity_eV": 3.88}, "film": {"formula": "CuAl2", "space_group": "I4/mcm", "lattice_lengths_A": [5.99, 5.99, 4.791], "face": "(110)", "cells_in_the_ending": 1, "outer_planes_before_relaxing": "Al, Cu₂ at 0.8 Å, Al at 1.5 Å, Al₂ at 2.9 Å", "on_the_relaxed_bare_face": "each element's outermost atom lies at a depth of 0.0 Å for Al and 0.5 Å for Cu", "note": "The lattice lengths are the unstrained crystal's, and the bare levels the strained film's.", "bare_work_function_eV": 4.43}, "fit": "5 cells of CuAl₂(110) on 3 of Pb₂OClF(010), with [1-1-3] along [10-1], in 98.5 Å² and 180 atoms; the film is strained by +0.2% and −3.1% in the plane and +1.2% along its normal", "values": {"electron_barrier_eV": 0.54, "hole_barrier_eV": 2.8, "work_of_separation_J_per_m2": 0.47, "shortest_distance_across_A": 2.26, "interface_dipole_eV": 0.02}, "standard_errors": {}, "definitions": {"electron_barrier_eV": "The substrate's conduction edge less the Fermi level.", "hole_barrier_eV": "The Fermi level less the substrate's valence edge.", "work_of_separation_J_per_m2": "The energy to part the interface into two relaxed slabs, with the film still strained.", "shortest_distance_across_A": "The shortest distance between an atom of the substrate and one of the film.", "interface_dipole_eV": "How far joining raises the film's levels against the substrate's, from where a common vacuum level puts them."}, "search": ["the learned potential PET-MAD, with D3's dispersion, relaxed 32 placings of 2 pairs of endings, and has a work of separation of 0.50 J/m² for this one", "Pb₂OClF ends, before relaxing and in one cell of its face, in Cl, Pb₂ at 1.8 Å (the cut goes through a plane of Cl₂, and leaves it partly filled, with Cl)", "CuAl₂ ends, before relaxing and in one cell of its face, in Al, Cu₂ at 0.8 Å, Al at 1.5 Å, Al₂ at 2.9 Å"], "other_endings": ["in the same DFT with CuAl₂ ending in Al₂, Al at 1.3 Å, Cu₂ at 2.1 Å, Al at 2.9 Å, which ranks 0.10 J/m² behind: electron barrier 0.39 eV, hole barrier 2.94 eV, dipole +0.24 eV and work of separation 0.38 J/m², with a bare work function of 4.51 eV for CuAl₂ and Al–Cl nearest across (its joined cell's furthest atom, of Cl, moved 0.82 Å)"], "bonding": "shortest distance across 2.26 Å (Al–Cl, the film's atom first); contacts within 1.17 times their covalent radii and 0.7 Å of both atoms' shortest: Al–Cl 3.0 per nm² at 2.26–2.41 Å", "structure": {"cell_A": [[5.727, 5.735, 0.0], [-11.453, 5.735, 0.0], [0.0, 0.0, 44.8]], "symbols": "Cl Pb Pb O O F F Pb Pb Cl Cl Pb Pb O O F F Pb Pb Cl Cl Pb Pb O O F F Pb Pb Cl Cl Pb Pb O O F F Pb Pb Cl Cl Pb Pb O O F F Pb Pb Cl Cl Pb Pb O O F F Pb Pb Cl Cl Pb Pb O O F F Pb Pb Cl Cl Pb Pb O O F F Pb Pb Cl Cl Pb Pb O O F F Pb Pb Cl Al Al Al Cu Cu Al Al Al Al Cu Cu Al Al Al Al Cu Cu Al Al Al Al Cu Cu Al Al Al Al Cu Cu Al Al Al Al Cu Cu Al Al Al Al Cu Cu Al Al Al Al Cu Cu Al Al Al Al Cu Cu Al Al Al Al Cu Cu Al Al Al Al Cu Cu Al Al Al Al Cu Cu Al Al Al Al Cu Cu Al Al Al Al Cu Cu Al Al Al Al Cu Cu Al", "substrate_atoms": 90, "positions_from_the_learned_potential_A": [[-5.72, 10.24, 6.91], [-8.59, 4.42, 8.38], [-5.73, 6.95, 8.33], [-4.28, 5.78, 9.67], [-1.45, 5.78, 9.67], [-4.25, 8.64, 9.69], [-1.48, 8.64, 9.69], [-2.87, 7.03, 11.0], [-5.73, 10.23, 10.95], [-8.59, 4.46, 12.83], [-5.73, 7.01, 12.83], [-5.73, 10.2, 14.64], [-2.86, 7.01, 14.64], [-1.43, 5.73, 15.94], [-4.29, 5.73, 15.94], [-1.43, 8.6, 15.94], [-4.29, 8.6, 15.94], [-5.73, 7.01, 17.25], [-8.59, 4.46, 17.25], [-5.73, 10.19, 19.06], [-2.86, 7.01, 19.06], [-8.63, 4.47, 20.88], [-5.77, 6.99, 20.9], [-4.29, 5.7, 22.13], [-1.45, 5.69, 22.11], [-4.32, 8.6, 22.24], [-1.49, 8.6, 22.12], [-2.87, 7.0, 23.4], [-5.73, 4.45, 23.45], [-5.65, 7.07, 24.73], [0.0, 4.5, 6.91], [2.86, 4.42, 8.38], [-0.0, 1.21, 8.33], [-10.0, 5.78, 9.67], [-7.18, 5.78, 9.67], [1.48, 2.91, 9.69], [-7.2, 8.64, 9.69], [-8.59, 7.03, 11.0], [-0.0, 4.5, 10.95], [2.86, 4.46, 12.83], [-0.0, 1.28, 12.83], [-0.0, 4.46, 14.64], [-8.59, 7.01, 14.64], [-7.16, 5.73, 15.94], [-10.02, 5.73, 15.94], [-7.16, 8.6, 15.94], [1.43, 2.87, 15.94], [-0.0, 1.27, 17.25], [2.86, 4.46, 17.25], [0.0, 4.46, 19.06], [-8.59, 7.01, 19.06], [2.9, 4.41, 20.88], [0.01, 1.23, 20.93], [-10.04, 5.7, 22.28], [-7.2, 5.72, 22.21], [1.48, 2.85, 22.2], [-7.14, 8.6, 22.31], [-8.59, 6.99, 23.58], [-5.73, 10.22, 23.6], [-0.06, 1.64, 24.71], [-5.72, 4.5, 6.91], [-2.86, 4.42, 8.38], [-0.0, 6.95, 8.33], [1.45, 5.78, 9.67], [4.27, 5.78, 9.67], [-4.25, 2.91, 9.69], [-1.48, 2.91, 9.69], [2.86, 7.03, 11.0], [-5.73, 4.5, 10.95], [-2.86, 4.46, 12.83], [-0.0, 7.01, 12.83], [-5.73, 4.46, 14.64], [2.86, 7.01, 14.64], [4.29, 5.73, 15.94], [1.43, 5.73, 15.94], [-1.43, 2.87, 15.94], [-4.29, 2.87, 15.94], [-0.0, 7.01, 17.25], [-2.86, 4.46, 17.25], [-5.73, 4.46, 19.06], [2.86, 7.01, 19.06], [-2.88, 4.43, 20.8], [0.01, 6.97, 20.82], [1.46, 5.7, 22.13], [4.3, 5.67, 22.24], [-4.26, 2.85, 22.13], [-1.46, 2.84, 22.17], [2.86, 7.0, 23.46], [-0.0, 4.49, 23.44], [-0.01, 7.23, 24.45], [-9.5, 6.31, 37.89], [-2.99, 9.43, 37.89], [-6.82, 5.57, 36.68], [0.63, 0.99, 35.72], [-8.53, 7.3, 35.73], [-9.11, 5.0, 35.0], [-7.21, 6.85, 33.61], [-6.42, 4.3, 33.61], [-9.1, 5.0, 32.29], [-8.53, 7.29, 31.5], [0.63, 0.98, 31.5], [-6.8, 5.57, 30.71], [-9.49, 6.29, 29.38], [-2.97, 9.47, 29.38], [-6.79, 5.58, 28.03], [-1.65, 9.02, 27.25], [-5.09, 3.87, 27.28], [-9.06, 4.99, 26.66], [-1.48, 4.01, 37.89], [-0.69, 1.4, 37.89], [1.2, 3.28, 36.68], [-2.81, 4.43, 35.72], [-0.52, 5.0, 35.73], [-1.09, 2.71, 35.0], [0.81, 4.56, 33.61], [1.6, 2.01, 33.61], [-1.08, 2.7, 32.29], [-0.51, 5.0, 31.5], [-2.8, 4.42, 31.49], [1.2, 3.28, 30.7], [-1.5, 4.02, 29.36], [-0.69, 1.45, 29.36], [1.19, 3.27, 28.01], [0.65, 0.95, 27.26], [-8.53, 7.29, 27.28], [-1.07, 2.72, 26.66], [-4.92, 7.45, 37.89], [-4.13, 4.84, 37.89], [-2.23, 6.72, 36.68], [-6.24, 7.87, 35.72], [-3.95, 8.44, 35.73], [-4.53, 6.15, 35.0], [-2.63, 8.0, 33.61], [-1.84, 5.45, 33.61], [-4.52, 6.14, 32.29], [-3.94, 8.43, 31.48], [-6.24, 7.87, 31.5], [-2.23, 6.71, 30.65], [-4.91, 7.41, 29.37], [-4.11, 4.83, 29.36], [-2.23, 6.7, 27.92], [-2.8, 4.43, 27.01], [-0.51, 4.98, 27.28], [-4.54, 6.14, 26.67], [3.1, 5.16, 37.89], [-7.57, 8.28, 37.89], [-5.67, 10.16, 36.68], [1.77, 5.57, 35.72], [4.07, 6.15, 35.73], [3.49, 3.85, 35.0], [5.39, 5.7, 33.61], [-5.27, 8.89, 33.61], [3.5, 3.85, 32.29], [4.07, 6.15, 31.47], [1.78, 5.58, 31.5], [-5.66, 10.16, 30.67], [3.08, 5.13, 29.38], [-7.56, 8.3, 29.39], [-5.66, 10.16, 27.97], [-6.26, 7.9, 27.27], [-3.93, 8.45, 27.32], [3.47, 3.87, 26.67], [-0.34, 8.6, 37.89], [0.45, 5.98, 37.89], [-3.38, 2.13, 36.68], [-1.66, 9.02, 35.72], [-5.1, 3.85, 35.73], [0.06, 7.3, 35.0], [-3.77, 3.41, 33.61], [2.74, 6.6, 33.61], [0.06, 7.29, 32.29], [-5.09, 3.85, 31.5], [-1.66, 9.0, 31.51], [-3.37, 2.14, 30.64], [-0.33, 8.58, 29.39], [0.45, 6.01, 29.38], [-3.37, 2.16, 27.9], [1.77, 5.56, 27.23], [4.05, 6.13, 27.32], [0.05, 7.29, 26.72]], "relaxed_positions_A": [[-5.72, 10.24, 6.91], [-8.59, 4.42, 8.38], [-5.73, 6.95, 8.33], [-4.28, 5.78, 9.67], [-1.45, 5.78, 9.67], [-4.25, 8.64, 9.69], [-1.48, 8.64, 9.69], [-2.87, 7.03, 11.0], [-5.73, 10.23, 10.95], [-8.59, 4.46, 12.83], [-5.73, 7.01, 12.83], [-5.73, 10.2, 14.64], [-2.86, 7.01, 14.64], [-1.43, 5.73, 15.94], [-4.29, 5.73, 15.94], [-1.43, 8.6, 15.94], [-4.29, 8.6, 15.94], [-5.73, 7.01, 17.25], [-8.59, 4.46, 17.25], [-5.73, 10.19, 19.06], [-2.86, 7.01, 19.06], [-8.64, 4.47, 20.88], [-5.76, 7.01, 20.9], [-4.28, 5.69, 22.09], [-1.44, 5.69, 22.08], [-4.3, 8.62, 22.24], [-1.5, 8.58, 22.09], [-2.86, 7.0, 23.39], [-5.73, 4.44, 23.4], [-5.63, 7.01, 24.69], [0.0, 4.5, 6.91], [2.86, 4.42, 8.38], [-0.0, 1.21, 8.33], [-10.0, 5.78, 9.67], [-7.18, 5.78, 9.67], [1.48, 2.91, 9.69], [-7.2, 8.64, 9.69], [-8.59, 7.03, 11.0], [-0.0, 4.5, 10.95], [2.86, 4.46, 12.83], [0.0, 1.28, 12.83], [0.0, 4.46, 14.64], [-8.59, 7.01, 14.64], [-7.16, 5.73, 15.94], [-10.02, 5.73, 15.94], [-7.16, 8.6, 15.94], [1.43, 2.87, 15.94], [0.0, 1.27, 17.25], [2.86, 4.46, 17.25], [0.0, 4.46, 19.06], [-8.59, 7.01, 19.06], [2.92, 4.41, 20.87], [0.02, 1.24, 20.93], [-10.03, 5.7, 22.25], [-7.2, 5.71, 22.16], [1.48, 2.87, 22.16], [-7.11, 8.61, 22.27], [-8.59, 6.98, 23.59], [-5.73, 10.21, 23.59], [-0.1, 1.71, 24.66], [-5.72, 4.5, 6.91], [-2.86, 4.42, 8.38], [-0.0, 6.95, 8.33], [1.45, 5.78, 9.67], [4.27, 5.78, 9.67], [-4.25, 2.91, 9.69], [-1.48, 2.91, 9.69], [2.86, 7.03, 11.0], [-5.73, 4.5, 10.95], [-2.86, 4.46, 12.83], [0.0, 7.01, 12.83], [-5.73, 4.46, 14.64], [2.86, 7.01, 14.64], [4.29, 5.73, 15.94], [1.43, 5.73, 15.94], [-1.43, 2.87, 15.94], [-4.29, 2.87, 15.94], [0.0, 7.01, 17.25], [-2.86, 4.46, 17.25], [-5.73, 4.46, 19.06], [2.86, 7.01, 19.06], [-2.87, 4.44, 20.78], [0.01, 6.98, 20.81], [1.47, 5.71, 22.09], [4.3, 5.68, 22.21], [-4.26, 2.86, 22.09], [-1.47, 2.86, 22.13], [2.86, 7.02, 23.43], [0.02, 4.5, 23.41], [-0.01, 7.25, 24.46], [-9.5, 6.3, 38.03], [-2.99, 9.42, 38.03], [-6.82, 5.56, 36.82], [0.63, 0.98, 35.86], [-8.53, 7.29, 35.87], [-9.11, 4.99, 35.14], [-7.21, 6.84, 33.75], [-6.42, 4.29, 33.75], [-9.1, 4.99, 32.43], [-8.53, 7.28, 31.62], [0.63, 0.97, 31.63], [-6.81, 5.56, 30.79], [-9.48, 6.27, 29.47], [-2.96, 9.44, 29.46], [-6.83, 5.57, 28.1], [-1.66, 9.02, 27.3], [-5.1, 3.87, 27.35], [-9.07, 4.98, 26.58], [-1.48, 4.0, 38.03], [-0.7, 1.39, 38.03], [1.2, 3.27, 36.82], [-2.81, 4.42, 35.86], [-0.52, 4.99, 35.87], [-1.09, 2.7, 35.14], [0.81, 4.55, 33.75], [1.6, 2.0, 33.75], [-1.08, 2.69, 32.43], [-0.51, 4.99, 31.6], [-2.8, 4.41, 31.61], [1.2, 3.26, 30.79], [-1.49, 4.0, 29.44], [-0.68, 1.41, 29.46], [1.2, 3.26, 28.09], [0.66, 0.94, 27.37], [-8.53, 7.28, 27.35], [-1.03, 2.68, 26.66], [-4.92, 7.44, 38.03], [-4.13, 4.83, 38.03], [-2.24, 6.71, 36.82], [-6.24, 7.86, 35.86], [-3.95, 8.43, 35.87], [-4.53, 6.14, 35.14], [-2.63, 7.99, 33.75], [-1.84, 5.44, 33.75], [-4.52, 6.13, 32.43], [-3.94, 8.43, 31.6], [-6.23, 7.86, 31.63], [-2.22, 6.71, 30.76], [-4.92, 7.42, 29.46], [-4.11, 4.83, 29.44], [-2.24, 6.7, 27.99], [-2.81, 4.42, 27.13], [-0.51, 4.96, 27.34], [-4.59, 6.15, 26.69], [3.1, 5.15, 38.03], [-7.57, 8.27, 38.03], [-5.67, 10.15, 36.82], [1.77, 5.56, 35.86], [4.06, 6.14, 35.87], [3.49, 3.84, 35.14], [5.39, 5.69, 33.75], [-5.28, 8.88, 33.75], [3.5, 3.84, 32.43], [4.06, 6.14, 31.59], [1.77, 5.57, 31.62], [-5.66, 10.15, 30.76], [3.08, 5.13, 29.45], [-7.58, 8.29, 29.49], [-5.64, 10.15, 28.07], [-6.26, 7.9, 27.39], [-3.94, 8.44, 27.37], [3.47, 3.85, 26.68], [-0.34, 8.59, 38.03], [0.45, 5.98, 38.03], [-3.38, 2.12, 36.82], [-1.66, 9.01, 35.86], [-5.1, 3.84, 35.87], [0.05, 7.29, 35.14], [-3.77, 3.4, 33.75], [2.74, 6.59, 33.75], [0.06, 7.28, 32.43], [-5.09, 3.84, 31.6], [-1.65, 8.99, 31.62], [-3.38, 2.12, 30.75], [-0.33, 8.57, 29.46], [0.45, 5.99, 29.45], [-3.37, 2.14, 27.98], [1.78, 5.56, 27.29], [4.06, 6.13, 27.38], [0.05, 7.29, 26.72]], "largest_force_eV_per_A": 0.068}, "notes_on_the_results": {"warnings": ["Pb₂OClF's bare levels, and so the dipole, are those of its partly filled plane, and may be far from a real surface's. So may the line-up, where the crystals hardly bond."]}, "run_times": ["structure search with the learned potential PET-MAD and D3 (180 atoms): 422 s on 16 vCPUs (AMD EPYC).", "r²SCAN+rVV10 potentials and edges of a bulk crystal in our DFT code (10 atoms): 8 s on 16 vCPUs (AMD EPYC).", "HSE06 band edges of a bulk crystal in our DFT code (10 atoms): 8 s on 16 vCPUs (AMD EPYC).", "r²SCAN+rVV10 relaxation of a slab in our DFT code, 5 runs (90 to 180 atoms): 69 to 927 s each on 16 vCPUs (AMD EPYC, Intel Xeon).", "r²SCAN+rVV10 single point of a slab in our DFT code, 2 runs (180 atoms): 284 to 324 s each on 60 vCPUs (AMD EPYC, Intel Xeon).", "r²SCAN+rVV10 single point of a slab in our DFT code, 3 runs (90 atoms): 87 to 164 s each on 16 vCPUs (Intel Xeon)."]}